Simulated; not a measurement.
{"series": "Pairs of Al on a site of Ga with a defect between the sites in wurtzite GaN, at the charge -1", "what_changes": "the partner", "about": "These values are gathered from the members' own records, and the series may have further members that aren't given here. A pair of members is compared in the methods that have both. The methods disagree on it if two put it in opposite orders, each by more than any stated margin, and it's otherwise too close to tell if one is within that margin. Signs are counted likewise. A percentage is null where the mean size is within the margin. Agreement between methods doesn't show that they're right.", "quantities": [{"quantity": "the relaxation volume with the Fermi level tied to the valence band's edge, in Å³", "methods_and_checks": ["Plane-wave PAW DFT, from supercells' stresses, with each method on its own lattice. Against measurements, and as a share of their mean size, HSE06 missed the volumes of 12 dopants in Si, Ge, GaAs and diamond by 20% on average, the pressure shifts of 16 levels in Si, Ge, GaAs and InP by 19%, and the traceless dipoles of 6 defects in Si and diamond by 26%, with every clear sign right. Most of those levels' shifts are largely the band's own. No other host was checked, and so no oxide or nitride."], "members": [{"member": "an interstitial F", "HSE06": 6.2, "DD-r²SCAN": 6.1, "r²SCAN": 6.2}, {"member": "an interstitial H", "HSE06": 1.7, "DD-r²SCAN": 1.7, "r²SCAN": 1.6}, {"member": "an interstitial N", "HSE06": 9.3, "DD-r²SCAN": 9.2, "r²SCAN": 9.3}], "agreement": {"margin": 0.7, "all methods": {"on_each_member's_sign": {"agree": 3, "disagree": 0}, "on_each_pair's_order": {"agree": 3, "disagree": 0}}, "DD-r²SCAN against HSE06": {"on_each_member's_sign": {"agree": 3, "disagree": 0}, "on_each_pair's_order": {"agree": 3, "disagree": 0}, "mean_difference": -0.0667, "mean_absolute_difference_as_percent_of_the_mean_size": 1.2, "mean_absolute_difference_in_changes_between_members_as_percent_of_their_mean_size": 1.3}, "r²SCAN against HSE06": {"on_each_member's_sign": {"agree": 3, "disagree": 0}, "on_each_pair's_order": {"agree": 3, "disagree": 0}, "mean_difference": -0.0333, "mean_absolute_difference_as_percent_of_the_mean_size": 0.6, "mean_absolute_difference_in_changes_between_members_as_percent_of_their_mean_size": 1.3}}}]}